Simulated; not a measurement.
{"material": "R3m BaTiO₃(11-20) on Pmmn CrSBr(001)", "family": "junctions of semiconductors and insulators", "design": {"substrate": "CrSBr", "film": "BaTiO3 R3m", "fit": 1}, "method": "One abrupt interface between two stoichiometric slabs in vacuum, at 0 K, with the film strained to the substrate. Indices are on the axes of each space group's standard setting. Each crystal was relaxed beforehand in r²SCAN+rVV10 in VASP. The learned potential PET-MAD ranked its faces and endings, and with D3 chose the arrangement, and but for magnetic metals and some other magnets set the film's thinning and inner displacements and each slab's far face, which DFT holds as they are. r²SCAN+rVV10 in our DFT code (PAW, 480 eV, dipole correction) relaxed up to 6 Å on each side of the interface, and the same atoms of each slab alone, for up to three pairs of endings. The values are those of the pair with the highest work of separation less the cost of its two cuts, which is the potential's less what the bare slabs gain in DFT. Band edges are those of the unstrained bulk crystals in HSE06, plus any spin–orbit shift from r²SCAN in VASP, lined up by the atoms' potentials in each slab's middle, and followed to the interface along any field there.", "check_against_measurements": {"summary": "The valence offsets were compared with published measurements on 103 pairs, whatever face was measured, and the conduction offsets on 40, many of them derived from measured gaps. They were 0.91 and 0.93 eV off (root mean square). Half of the valence offsets were within 0.38 eV, but 19 missed by over 1 eV, and the worst by 3.9 eV. Sorted afterwards, those with a face that is said to be made neutral by a partly filled plane, or with a warning of a field, did no better than predicting no change, and those with a gap of over 6 eV were about 1.2 eV off. The work and the dipole are unchecked. About a fifth of the library was added after this comparison: most of its magnets, ordered alloys and semimetals, every crystal of over 24 atoms, and those with Pr, Nd or a noble gas.", "properties": {"valence offset": {"bar": "missed, with a mean error in a change of 0.92 eV, against a bar of 0.35 and 1.76 for predicting no change", "least_change_taken_as_resolved": "0.95 eV"}, "conduction offset": {"bar": "missed, with a mean error in a change of 0.70 eV, against a bar of 0.35 and 1.42 for predicting no change", "least_change_taken_as_resolved": "0.95 eV"}}}, "warnings": ["HSE06 can miss a magnet's gap by over 1 eV. It makes those of iron(III)'s and chromium(III)'s oxides too wide, and those of manganese(II)'s compounds too narrow.", "Nothing tests how far the two crystals would react in time, or whether this interface could be grown. Other faces, endings or oxygen contents can give very different values."], "caution": "Some of these results are doubtful; see the notes after them.", "substrate": {"formula": "CrSBr", "space_group": "Pmmn", "lattice_lengths_A": [3.525, 4.746, 7.974], "face": "(001)", "cells_in_the_ending": 1, "outer_planes_before_relaxing": "Br, Cr at 1.8 Å, S at 2.2 Å", "on_the_relaxed_bare_face": "each element's outermost atom lies at a depth of 0.0 Å for Br, 1.8 Å for Cr and 2.2 Å for S", "hse06_gap_eV": 1.73, "r2scan_rvv10_gap_without_spin_orbit_coupling_eV": 0.89, "spin_orbit_coupling_included": true, "bare_ionisation_energy_eV": 6.88, "bare_electron_affinity_eV": 5.14}, "film": {"formula": "BaTiO3", "space_group": "R3m", "lattice_lengths_A": [5.654, 5.654, 6.944], "face": "(11-20)", "cells_in_the_ending": 1, "outer_planes_before_relaxing": "O, BaTiO at 1.4 Å, O₂ at 2.8 Å (the cut goes through a plane of O₂, and leaves it partly filled, with O)", "on_the_relaxed_bare_face": "each element's outermost atom lies at a depth of 0.0 Å for O, 1.1 Å for Ba and 1.2 Å for Ti", "note": "The lattice lengths are the unstrained crystal's, and the bare levels the strained film's.", "hse06_gap_eV": 3.67, "r2scan_rvv10_gap_without_spin_orbit_coupling_eV": 2.6, "spin_orbit_coupling_included": true, "bare_ionisation_energy_eV": 7.08, "bare_electron_affinity_eV": 3.42}, "fit": "3 cells of BaTiO₃(11-20) on 4 of CrSBr(001), with [0001] along [100], in 66.9 Å² and 177 atoms; the film is strained by +1.5% and −3.1% in the plane and +1.0% along its normal", "values": {"valence_offset_eV": -0.07, "conduction_offset_eV": 1.87, "work_of_separation_J_per_m2": 0.22, "shortest_distance_across_A": 3.04, "interface_dipole_eV": 0.14, "alignment": "between types I and II, as the two valence edges are nearly level"}, "standard_errors": {}, "definitions": {"valence_offset_eV": "The film's valence edge less the substrate's.", "conduction_offset_eV": "The film's conduction edge less the substrate's.", "work_of_separation_J_per_m2": "The energy to part the interface into two relaxed slabs, with the film still strained.", "shortest_distance_across_A": "The shortest distance between an atom of the substrate and one of the film.", "interface_dipole_eV": "How far joining raises the film's levels against the substrate's, from where a common vacuum level puts them."}, "search": ["the learned potential PET-MAD, with D3's dispersion, relaxed 32 placings, and has a work of separation of 0.25 J/m² for this one", "CrSBr ends, before relaxing and in one cell of its face, in Br, Cr at 1.8 Å, S at 2.2 Å", "BaTiO₃ ends, before relaxing and in one cell of its face, in O, BaTiO at 1.4 Å, O₂ at 2.8 Å (the cut goes through a plane of O₂, and leaves it partly filled, with O)", "the potential has no spin, and was given Al in place of Cr", "in the search, magnetic CrSBr kept its bulk's structure throughout"], "other_endings": [], "bonding": "shortest distance across 3.04 Å (O–Br, the film's atom first); contacts within 1.17 times their covalent radii and 0.7 Å of both atoms' shortest: Ba–Br 1.5 per nm² at 3.68 Å", "magnetism": ["bulk CrSBr is ferromagnetic, with 3.1 µB on Cr and 3.0 µB for each formula unit, which came lowest from 7 collinear starts in VASP's r²SCAN before it was relaxed, though another nearly ties with it; longer and non-collinear orders weren't tried, and the real crystal's may differ", "in our DFT code's spheres, which differ from VASP's, its magnetic atoms nearest the interface have 2.8 µB on Cr, against 2.8 µB on Cr at the bare face; inside the slab they have 2.8 µB on Cr", "CrSBr's spin–orbit shifts are for one arbitrary direction of its spins", "with spins started as in the bulk, the joined cell has 72.0 µB, and its parts 72.0"], "moments_of_the_structures_atoms_bohr_magnetons": [-0.0, 2.79, -0.11, -0.11, 2.78, -0.0, -0.0, 2.79, -0.11, -0.11, 2.78, -0.0, -0.0, 2.79, -0.12, -0.11, 2.78, -0.0, -0.0, 2.79, -0.11, -0.11, 2.78, -0.0, -0.0, 2.79, -0.11, -0.11, 2.78, -0.0, -0.0, 2.78, -0.11, -0.11, 2.79, -0.0, -0.0, 2.79, -0.11, -0.11, 2.78, -0.0, -0.0, 2.79, -0.11, -0.11, 2.78, -0.0, -0.0, 2.78, -0.11, -0.11, 2.79, -0.0, -0.0, 2.79, -0.11, -0.11, 2.78, -0.0, -0.0, 2.79, -0.11, -0.11, 2.78, -0.0, -0.0, 2.79, -0.12, -0.11, 2.78, -0.0, 0.0, 0.0, -0.0, 0.0, 0.0, 0.0, 0.0, -0.0, 0.0, 0.0, 0.0, 0.0, -0.0, 0.0, -0.0, -0.0, 0.0, -0.0, 0.0, -0.0, -0.0, 0.0, 0.0, -0.0, -0.0, -0.0, -0.0, 0.0, -0.0, -0.0, -0.0, 0.0, 0.0, -0.0, -0.0, 0.0, 0.0, -0.0, 0.0, 0.0, 0.0, 0.0, -0.0, 0.0, 0.0, 0.0, 0.0, -0.0, 0.0, -0.0, -0.0, 0.0, -0.0, -0.0, -0.0, -0.0, 0.0, 0.0, -0.0, -0.0, -0.0, -0.0, -0.0, -0.0, -0.0, -0.0, 0.0, -0.0, -0.0, -0.01, 0.0, 0.0, -0.0, 0.0, 0.0, 0.0, 0.0, -0.0, 0.0, 0.0, 0.0, 0.0, -0.0, 0.0, -0.0, 0.0, 0.0, -0.0, -0.0, -0.0, -0.0, 0.0, -0.0, -0.0, -0.0, -0.0, -0.0, 0.0, -0.0, -0.0, -0.0, 0.0, 0.0, -0.0, -0.0], "structure": {"cell_A": [[7.051, 0.0, 0.0], [0.0, 9.492, 0.0], [0.0, 0.0, 57.6]], "symbols": "Br Cr S S Cr Br Br Cr S S Cr Br Br Cr S S Cr Br Br Cr S S Cr Br Br Cr S S Cr Br Br Cr S S Cr Br Br Cr S S Cr Br Br Cr S S Cr Br Br Cr S S Cr Br Br Cr S S Cr Br Br Cr S S Cr Br Br Cr S S Cr Br O Ba Ti O O O Ba Ti O O O Ba Ti O O O Ba Ti O O O Ba Ti O O O Ba Ti O O O Ba Ti O O O Ba Ti O O O Ba Ti O O O Ba Ti O O O Ba Ti O O O Ba Ti O O O Ba Ti O O O Ba Ti O O O Ba Ti O O O Ba Ti O O O Ba Ti O O O Ba Ti O O O Ba Ti O O O Ba Ti O O O Ba Ti O O", "substrate_atoms": 72, "positions_from_the_learned_potential_A": [[0.0, 2.37, 7.02], [1.76, 2.37, 8.8], [1.76, 0.0, 9.2], [0.0, 2.37, 10.41], [0.0, 0.0, 10.81], [1.76, 0.0, 12.59], [0.0, 2.37, 14.99], [1.76, 2.37, 16.77], [1.76, 0.0, 17.17], [0.0, 2.37, 18.38], [0.0, 0.0, 18.79], [1.76, 0.0, 20.56], [0.0, 2.37, 22.97], [1.76, 2.37, 24.74], [1.76, 0.0, 25.15], [0.0, 2.37, 26.36], [0.0, 0.0, 26.76], [1.76, 0.0, 28.54], [0.0, 7.12, 7.02], [1.76, 7.12, 8.8], [1.76, 4.75, 9.2], [0.0, 7.12, 10.41], [0.0, 4.75, 10.81], [1.76, 4.75, 12.59], [0.0, 7.12, 14.99], [1.76, 7.12, 16.77], [1.76, 4.75, 17.17], [0.0, 7.12, 18.38], [0.0, 4.75, 18.79], [1.76, 4.75, 20.56], [0.0, 7.12, 22.97], [1.76, 7.12, 24.74], [1.76, 4.75, 25.15], [0.0, 7.12, 26.36], [0.0, 4.75, 26.76], [1.76, 4.75, 28.54], [3.53, 2.37, 7.02], [5.29, 2.37, 8.8], [5.29, 0.0, 9.2], [3.53, 2.37, 10.41], [3.53, 0.0, 10.81], [5.29, 0.0, 12.59], [3.53, 2.37, 14.99], [5.29, 2.37, 16.77], [5.29, 0.0, 17.17], [3.53, 2.37, 18.38], [3.53, 0.0, 18.79], [5.29, 0.0, 20.56], [3.53, 2.37, 22.97], [5.29, 2.37, 24.74], [5.29, 0.0, 25.15], [3.53, 2.37, 26.36], [3.53, 0.0, 26.76], [5.29, 0.0, 28.54], [3.53, 7.12, 7.02], [5.29, 7.12, 8.8], [5.29, 4.75, 9.2], [3.53, 7.12, 10.41], [3.53, 4.75, 10.81], [5.29, 4.75, 12.59], [3.53, 7.12, 14.99], [5.29, 7.12, 16.77], [5.29, 4.75, 17.17], [3.53, 7.12, 18.38], [3.53, 4.75, 18.79], [5.29, 4.75, 20.56], [3.53, 7.12, 22.97], [5.29, 7.12, 24.74], [5.29, 4.75, 25.15], [3.53, 7.12, 26.36], [3.53, 4.75, 26.76], [5.29, 4.75, 28.54], [1.4, 6.54, 50.58], [3.73, 7.35, 49.52], [0.43, 7.27, 49.34], [1.25, 9.04, 49.43], [1.33, 6.61, 47.92], [5.97, 8.22, 48.02], [1.41, 8.96, 46.52], [5.04, 8.94, 46.57], [3.68, 7.39, 46.57], [6.03, 8.2, 45.15], [1.33, 6.62, 45.11], [3.76, 7.34, 43.7], [0.28, 7.27, 43.7], [1.38, 8.99, 43.7], [1.33, 6.62, 42.3], [6.03, 8.2, 42.25], [1.41, 8.92, 40.84], [4.98, 8.86, 40.84], [3.73, 7.41, 40.84], [6.03, 8.2, 39.44], [1.33, 6.62, 39.39], [3.76, 7.34, 37.99], [0.28, 7.27, 37.99], [1.38, 8.99, 37.99], [1.33, 6.6, 36.62], [6.05, 8.17, 36.51], [1.41, 8.94, 35.18], [5.05, 8.92, 35.09], [3.69, 7.38, 35.13], [5.95, 8.2, 33.65], [1.33, 6.59, 33.8], [3.75, 7.31, 32.07], [0.43, 7.26, 32.38], [1.26, 9.02, 32.31], [1.4, 6.56, 31.12], [3.75, 0.22, 50.58], [6.08, 1.02, 49.52], [2.78, 0.95, 49.34], [3.6, 2.72, 49.43], [3.68, 0.28, 47.92], [1.26, 1.89, 48.02], [3.76, 2.63, 46.52], [0.34, 2.61, 46.57], [6.03, 1.06, 46.57], [1.33, 1.87, 45.15], [3.68, 0.29, 45.11], [6.11, 1.01, 43.7], [2.63, 0.95, 43.7], [3.73, 2.66, 43.7], [3.68, 0.29, 42.3], [1.33, 1.87, 42.25], [3.76, 2.59, 40.84], [0.28, 2.53, 40.84], [6.08, 1.08, 40.84], [1.33, 1.87, 39.44], [3.68, 0.29, 39.39], [6.11, 1.01, 37.99], [2.63, 0.95, 37.99], [3.73, 2.66, 37.99], [3.69, 0.27, 36.62], [1.35, 1.84, 36.5], [3.78, 2.62, 35.18], [0.35, 2.6, 35.09], [6.04, 1.04, 35.11], [1.27, 1.89, 33.64], [3.67, 0.27, 33.81], [6.08, 0.97, 32.08], [2.77, 0.93, 32.4], [3.65, 2.7, 32.28], [3.71, 0.19, 31.14], [6.1, 3.38, 50.58], [1.38, 4.18, 49.52], [5.13, 4.11, 49.34], [5.95, 5.88, 49.43], [6.03, 3.45, 47.92], [3.62, 5.06, 48.02], [6.11, 5.8, 46.52], [2.69, 5.77, 46.57], [1.33, 4.22, 46.57], [3.68, 5.04, 45.15], [6.03, 3.46, 45.11], [1.41, 4.17, 43.7], [4.98, 4.11, 43.7], [6.08, 5.82, 43.7], [6.03, 3.45, 42.3], [3.68, 5.04, 42.25], [6.11, 5.76, 40.84], [2.63, 5.69, 40.84], [1.38, 4.24, 40.84], [3.68, 5.04, 39.44], [6.03, 3.46, 39.39], [1.41, 4.17, 37.99], [4.98, 4.11, 37.99], [6.08, 5.82, 37.99], [6.04, 3.43, 36.62], [3.7, 5.01, 36.51], [6.12, 5.78, 35.18], [2.71, 5.76, 35.09], [1.34, 4.2, 35.12], [3.63, 5.05, 33.66], [6.03, 3.44, 33.82], [1.43, 4.17, 32.1], [5.16, 4.07, 32.37], [5.97, 5.85, 32.26], [6.17, 3.32, 31.17]], "relaxed_positions_A": [[0.0, 2.37, 7.02], [1.76, 2.37, 8.8], [1.76, 0.0, 9.2], [0.0, 2.37, 10.41], [0.0, 0.0, 10.81], [1.76, 0.0, 12.59], [0.0, 2.37, 14.99], [1.76, 2.37, 16.77], [1.76, 0.0, 17.17], [0.0, 2.37, 18.38], [0.0, 0.0, 18.79], [1.76, 0.0, 20.56], [0.0, 2.37, 22.97], [1.76, 2.37, 24.74], [1.77, 0.0, 25.15], [-0.0, 2.37, 26.36], [0.01, -0.0, 26.76], [1.76, -0.01, 28.56], [0.0, 7.12, 7.02], [1.76, 7.12, 8.8], [1.76, 4.75, 9.2], [0.0, 7.12, 10.41], [0.0, 4.75, 10.81], [1.76, 4.75, 12.59], [0.0, 7.12, 14.99], [1.76, 7.12, 16.77], [1.76, 4.75, 17.17], [0.0, 7.12, 18.38], [0.0, 4.75, 18.79], [1.76, 4.75, 20.56], [0.0, 7.12, 22.97], [1.76, 7.12, 24.74], [1.76, 4.74, 25.15], [0.0, 7.12, 26.35], [-0.01, 4.74, 26.76], [1.76, 4.73, 28.54], [3.53, 2.37, 7.02], [5.29, 2.37, 8.8], [5.29, 0.0, 9.2], [3.53, 2.37, 10.41], [3.53, 0.0, 10.81], [5.29, 0.0, 12.59], [3.53, 2.37, 14.99], [5.29, 2.37, 16.77], [5.29, 0.0, 17.17], [3.53, 2.37, 18.38], [3.53, 0.0, 18.79], [5.29, 0.0, 20.56], [3.53, 2.37, 22.97], [5.29, 2.37, 24.74], [5.29, -0.0, 25.16], [3.53, 2.37, 26.36], [3.53, 0.0, 26.77], [5.32, -0.01, 28.55], [3.53, 7.12, 7.02], [5.29, 7.12, 8.8], [5.29, 4.75, 9.2], [3.53, 7.12, 10.41], [3.53, 4.75, 10.81], [5.29, 4.75, 12.59], [3.53, 7.12, 14.99], [5.29, 7.12, 16.77], [5.29, 4.75, 17.17], [3.53, 7.12, 18.38], [3.53, 4.75, 18.79], [5.29, 4.75, 20.56], [3.53, 7.12, 22.97], [5.29, 7.12, 24.74], [5.29, 4.75, 25.15], [3.52, 7.12, 26.36], [3.53, 4.75, 26.75], [5.27, 4.77, 28.54], [1.41, 6.54, 50.58], [3.74, 7.34, 49.51], [0.44, 7.27, 49.33], [1.26, 9.04, 49.42], [1.34, 6.6, 47.91], [5.98, 8.22, 48.01], [1.42, 8.95, 46.52], [5.05, 8.93, 46.57], [3.69, 7.38, 46.56], [6.04, 8.2, 45.15], [1.34, 6.61, 45.1], [3.77, 7.33, 43.69], [0.29, 7.27, 43.69], [1.39, 8.98, 43.7], [1.34, 6.61, 42.29], [6.04, 8.2, 42.24], [1.42, 8.91, 40.84], [4.99, 8.85, 40.84], [3.74, 7.4, 40.84], [6.04, 8.2, 39.44], [1.34, 6.61, 39.39], [3.77, 7.33, 37.98], [0.29, 7.27, 37.98], [1.39, 8.98, 37.98], [1.35, 6.59, 36.6], [6.06, 8.17, 36.5], [1.41, 8.94, 35.16], [5.04, 8.92, 35.11], [3.69, 7.37, 35.12], [5.96, 8.2, 33.65], [1.33, 6.59, 33.78], [3.73, 7.33, 32.14], [0.42, 7.26, 32.37], [1.26, 9.03, 32.3], [1.39, 6.55, 31.11], [3.76, 0.21, 50.58], [6.09, 1.01, 49.51], [2.79, 0.94, 49.33], [3.61, 2.71, 49.42], [3.69, 0.28, 47.91], [1.27, 1.89, 48.01], [3.77, 2.63, 46.52], [0.35, 2.6, 46.57], [6.04, 1.05, 46.56], [1.34, 1.87, 45.15], [3.69, 0.29, 45.1], [6.12, 1.0, 43.69], [2.64, 0.94, 43.69], [3.74, 2.66, 43.7], [3.69, 0.29, 42.29], [1.34, 1.87, 42.24], [3.77, 2.59, 40.84], [0.29, 2.52, 40.84], [6.09, 1.07, 40.84], [1.34, 1.87, 39.44], [3.69, 0.29, 39.39], [6.12, 1.0, 37.98], [2.64, 0.94, 37.98], [3.74, 2.66, 37.98], [3.7, 0.27, 36.6], [1.36, 1.84, 36.5], [3.77, 2.62, 35.16], [0.35, 2.59, 35.11], [6.04, 1.04, 35.11], [1.27, 1.89, 33.65], [3.68, 0.27, 33.78], [6.08, 0.99, 32.14], [2.76, 0.94, 32.38], [3.64, 2.7, 32.27], [3.71, 0.19, 31.12], [6.11, 3.37, 50.58], [1.39, 4.18, 49.51], [5.14, 4.11, 49.33], [5.96, 5.88, 49.42], [6.04, 3.44, 47.91], [3.63, 5.05, 48.01], [6.12, 5.79, 46.52], [2.7, 5.77, 46.57], [1.34, 4.22, 46.56], [3.69, 5.03, 45.15], [6.04, 3.45, 45.1], [1.42, 4.17, 43.69], [4.99, 4.1, 43.69], [6.09, 5.82, 43.7], [6.04, 3.45, 42.29], [3.69, 5.03, 42.24], [6.12, 5.75, 40.84], [2.64, 5.69, 40.84], [1.39, 4.24, 40.84], [3.69, 5.03, 39.44], [6.04, 3.45, 39.39], [1.42, 4.17, 37.98], [4.99, 4.1, 37.98], [6.09, 5.82, 37.98], [6.05, 3.43, 36.61], [3.71, 5.01, 36.51], [6.12, 5.78, 35.16], [2.7, 5.75, 35.11], [1.34, 4.21, 35.12], [3.63, 5.04, 33.66], [6.03, 3.44, 33.8], [1.41, 4.18, 32.16], [5.15, 4.08, 32.36], [5.96, 5.85, 32.26], [6.16, 3.33, 31.15]], "largest_force_eV_per_A": 0.042}, "notes_on_the_results": {"warnings": ["BaTiO₃'s bare levels, and so the dipole, are those of its partly filled plane, and may be far from a real surface's. So may the line-up, where the crystals hardly bond.", "Real CrSBr is an antiferromagnet, whose ferromagnetic layers alternate in direction."]}, "run_times": ["structure search with the learned potential PET-MAD and D3 (177 atoms): 277 s on 16 vCPUs (AMD EPYC).", "r²SCAN+rVV10 potentials and edges of a bulk crystal in our DFT code, 2 runs (5 to 6 atoms): 8 to 9 s each on 16 vCPUs (AMD EPYC, Intel Xeon).", "HSE06 band edges of a bulk crystal in our DFT code, 2 runs (5 to 6 atoms): 6 to 20 s each on 16 vCPUs (AMD EPYC, Intel Xeon).", "r²SCAN+rVV10 relaxation of a slab in our DFT code, 3 runs (72 to 177 atoms): 17 to 830 s each on 16 vCPUs (AMD EPYC, Intel Xeon).", "r²SCAN+rVV10 single point of a slab in our DFT code (177 atoms): 382 s on 60 vCPUs (Intel Xeon).", "r²SCAN+rVV10 single point of a slab in our DFT code, 2 runs (72 to 105 atoms): 14 to 71 s each on 16 vCPUs (AMD EPYC)."]}